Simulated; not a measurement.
{"series": "Adsorption of water and the alcohols, ROH, on AlN(0001), with three F for every four top Al atoms", "what_changes": "the group R", "about": "These values are gathered from the members' own records, and the series may have further members that aren't given here. A pair of members is compared in the methods that have both. The methods disagree on it if two put it in opposite orders, each by more than any stated margin, and it's otherwise too close to tell if one is within that margin. Signs are counted likewise. A percentage is null where the mean size is within the margin. Agreement between methods doesn't show that they're right.", "quantities": [{"quantity": "adsorption energy, in eV", "methods_and_checks": ["Plane-wave PAW DFT, with one adsorbate in a periodic slab's cell. A learned potential proposed the poses, r²SCAN+rVV10 relaxed the best, and the other functionals took its lowest structure, which they relaxed again on metals and left as it was elsewhere, so another form may be lower in them. Each value is for the lowest structure found in which the adsorbate stays whole, counted from the clean slab and the free adsorbate, and is negative for binding. A member that reacted in every start, or in effect in its lowest structure, is missing. Reactions weren't searched for and no barrier was calculated, so a member with no remark on a lower product may be only metastable too. Members can also differ in their cell, as each one's coverage shows, and unlike surfaces in their slab's thickness and in how fully they're ended."], "members": [{"member": "H2O", "note": "1.0 per nm²; O bonded to the surface's Al at 1.85 Å, hydrogen-bonded, with 3 Al–F bonds of the slab opened; its class is unchecked against measurements", "r²SCAN+rVV10": -2.35, "rev-vdW-DF2": -2.04, "RPBE-D3": -1.98, "HSE06-D3": -2.28, "ωB97M-V": -2.19}, {"member": "MeOH", "note": "1.0 per nm²; O bonded to the surface's Al at 1.84 Å, hydrogen-bonded, with 3 Al–F bonds of the slab opened; its class is unchecked against measurements", "r²SCAN+rVV10": -2.5, "rev-vdW-DF2": -2.22, "RPBE-D3": -2.17, "HSE06-D3": -2.46, "ωB97M-V": -2.39}, {"member": "EtOH", "note": "1.0 per nm²; O bonded to the surface's Al at 1.84 Å, hydrogen-bonded, with 3 Al–F bonds of the slab opened; its class is unchecked against measurements", "r²SCAN+rVV10": -2.62, "rev-vdW-DF2": -2.32, "RPBE-D3": -2.29, "HSE06-D3": -2.59, "ωB97M-V": -2.52}], "agreement": {"margin": 0.05, "all methods": {"on_each_member's_sign": {"agree": 3, "disagree": 0}, "on_each_pair's_order": {"agree": 3, "disagree": 0}}, "rev-vdW-DF2 against r²SCAN+rVV10": {"on_each_member's_sign": {"agree": 3, "disagree": 0}, "on_each_pair's_order": {"agree": 3, "disagree": 0}, "mean_difference": 0.297, "mean_absolute_difference_as_percent_of_the_mean_size": 11.9, "mean_absolute_difference_in_changes_between_members_as_percent_of_their_mean_size": 11.1}, "RPBE-D3 against r²SCAN+rVV10": {"on_each_member's_sign": {"agree": 3, "disagree": 0}, "on_each_pair's_order": {"agree": 3, "disagree": 0}, "mean_difference": 0.343, "mean_absolute_difference_as_percent_of_the_mean_size": 13.8, "mean_absolute_difference_in_changes_between_members_as_percent_of_their_mean_size": 14.8}, "HSE06-D3 against r²SCAN+rVV10": {"on_each_member's_sign": {"agree": 3, "disagree": 0}, "on_each_pair's_order": {"agree": 3, "disagree": 0}, "mean_difference": 0.0467, "mean_absolute_difference_as_percent_of_the_mean_size": 1.9, "mean_absolute_difference_in_changes_between_members_as_percent_of_their_mean_size": 14.8}, "ωB97M-V against r²SCAN+rVV10": {"on_each_member's_sign": {"agree": 3, "disagree": 0}, "on_each_pair's_order": {"agree": 3, "disagree": 0}, "mean_difference": 0.123, "mean_absolute_difference_as_percent_of_the_mean_size": 5.0, "mean_absolute_difference_in_changes_between_members_as_percent_of_their_mean_size": 22.2}}}]}